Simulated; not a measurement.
{"title": "Ordered monolayers of R–COOH (R = benzyl) on bare monoclinic HfO₂(-111)", "method": "Plane-wave PAW DFT in VASP 6.6.1, at 0 K with no vibrations. rev-vdW-DF2 relaxed the structures, and r²SCAN+rVV10, optB88-vdW and BEEF-vdW are single points on those. The three vdW-DFs use VASP's recommended PAW datasets at 500 eV, and r²SCAN+rVV10 harder ones at 600 eV. The single points have real-space projectors, a dipole correction and on a metal a finer mesh of k-points than the relaxations. Smearing is Gaussian, of 0.15 eV on a metal and otherwise 0.03, and energies are extrapolated to none. At each density, rigid molecules with extended chains were packed from random starts, the learned potential PET-MAD-S with D3 relaxed and varied the best of those, and DFT relaxed the lowest few. The free molecule is the lowest of up to four conformers, with its chain extended. A second search on the potential began from the lowest arrangements of the heads and their protons that it had found with ethyl tails.", "known_errors": "This kind of calculation missed our marks against measured monolayers, each of which was compared at its measured density, or else at the one with the lowest energy per molecule. For 33 layers the change of work function was off by 0.5 to 0.6 eV (69 to 87%, by the functional), mostly too negative, which is about as poor as guessing one value. Only 8 of those were measured from a clean face, and there rev-vdW-DF2 was off by 0.4 eV (56%). The tilts of 22 were off by 23° (109%), mostly too large. The thicknesses of 13 were off by 18%, and the densities of 18 by 19%, both mostly too small. The energies are unchecked. A second, harder search of 55 random layers found a packing over 0.1 eV lower for 3 of them, by up to 0.3 eV (16%). It moved their changes of work function, which depend strongly on the packing, by about 0.14 eV (12%) on average, and by up to 1.6 eV. Finer k-points moved 16 layers' energies by at most 0.02 eV (0.3% on average). The layer is a perfect crystal with at most three molecules in its cell, on a flat face. So small a cell can space the heads unevenly, which overstates a layer's crowding. A real layer has disordered chains, domains and pinholes, and may rebuild the face, as thiolates do on Cu, Ag and Au by binding adatoms. The search started from the stated form of the head, with acidic protons free to move, so another form may be lower. No barrier to forming the layer, or to its falling apart, was calculated. The energies leave out the entropy that a gas loses on binding, and any solvent, so they don't by themselves say which density forms. ", "face": {"name": "bare monoclinic HfO₂(-111)", "made": "The slab was cut from the bulk crystal, with 3 trilayers, of which the lowest is held. Its back is bare and relaxed. It keeps the lattice constants of r²SCAN+rVV10, and was relaxed again in each layer's own cell."}, "molecule": {"formula": "C₈H₈O₂", "smiles": "OC(=O)Cc1ccccc1", "R": "benzyl"}, "equation": "R–COOH → RCOO* + H*", "notation": "* marks what is on the face, and a negative energy is downhill from the clean face and the gas. The H* is on one of the face's anions. A tilt is from the face's normal, and the thickness runs from the clean face's highest atom to each molecule's highest, both other than H, and is averaged over the cell's molecules. The change of work function is that of the vacuum level over the face, against that under the slab. It leaves out band bending.", "layers": [{"molecules_per_nm²": 4.58, "area_per_molecule_Å²": 21.8, "molecules_in_the_cell": 2, "k_points": "3×3", "energy_of_the_equation_per_molecule_eV": {"rev-vdW-DF2": -2.31, "r²SCAN+rVV10": -2.57, "optB88-vdW": -2.57, "BEEF-vdW": -1.78}, "energy_per_area_in_rev-vdW-DF2_eV_per_nm²": -10.6, "change_of_work_function_eV": {"rev-vdW-DF2": -0.93, "r²SCAN+rVV10": -0.89, "optB88-vdW": -0.91, "BEEF-vdW": -0.79}, "tilt_of_each_tail_degrees": [18, 53], "thickness_Å": 6.8, "each_molecule's_bonds_to_the_face_Å": ["O–Hf 2.15", "O–Hf 2.16, O–Hf 2.20"], "packings_relaxed_with_the_potential": 463, "DFT's_other_packings_above_it_eV_per_molecule": [0.0, 0.17]}, {"molecules_per_nm²": 2.29, "area_per_molecule_Å²": 43.7, "molecules_in_the_cell": 1, "k_points": "3×3", "energy_of_the_equation_per_molecule_eV": {"rev-vdW-DF2": -3.11, "r²SCAN+rVV10": -3.48, "optB88-vdW": -3.39, "BEEF-vdW": -2.51}, "energy_per_area_in_rev-vdW-DF2_eV_per_nm²": -7.1, "change_of_work_function_eV": {"rev-vdW-DF2": -1.32, "r²SCAN+rVV10": -1.31, "optB88-vdW": -1.32, "BEEF-vdW": -1.25}, "tilt_of_each_tail_degrees": [90], "thickness_Å": 3.4, "each_molecule's_bonds_to_the_face_Å": ["O–Hf 2.19, O–Hf 2.22"], "packings_relaxed_with_the_potential": 207, "DFT's_other_packings_above_it_eV_per_molecule": [0.13, 0.16]}], "between_the_densities": {"molecules_per_nm²_with_the_lowest_energy_per_molecule": {"rev-vdW-DF2": 2.29, "r²SCAN+rVV10": 2.29, "optB88-vdW": 2.29, "BEEF-vdW": 2.29}, "one_density_is_within_0.05_eV_of_the_lowest_in_every_method": true, "energy_of_each_added_molecule_eV": {"from 2.29 to 4.58 per nm²": {"rev-vdW-DF2": -1.5, "r²SCAN+rVV10": -1.7, "optB88-vdW": -1.8, "BEEF-vdW": -1.0}}, "note": "An added molecule's energy is a small difference between two layers, which magnifies their errors several times."}, "structure_of_one_layer": {"molecules_per_nm²": 4.58, "cell_Å": [[6.265, 3.678, 0.0], [-5.605, 3.678, 0.0], [0.0, 0.0, 36.0]], "atoms_Å": ["O -3.95 3.17 1.00 held", "O 4.99 4.09 1.45 held", "O -1.22 4.18 1.55 held", "Hf -2.43 2.31 1.90 held", "O 2.56 4.31 1.95 held", "Hf 3.79 2.56 2.16 held", "Hf 0.65 3.77 2.45 held", "O 1.77 1.99 2.14 held", "Hf -5.03 3.99 2.42 held", "O 0.22 5.78 2.94 held", "O -0.57 2.21 3.15 held", "O -3.36 3.06 3.49 held", "O 3.73 2.89 4.12", "O 1.03 3.84 4.51", "O 0.24 0.28 4.74", "Hf -0.12 5.71 5.04", "O -1.39 4.10 5.23", "Hf -0.28 2.26 5.31", "Hf -3.33 3.49 5.49", "O -2.22 1.68 5.54", "Hf 2.78 3.79 5.74", "O 1.80 1.82 6.07", "O 1.62 5.60 6.26", "O 4.49 2.89 6.59", "O -0.28 2.65 7.35", "O -2.99 3.48 7.69", "O 2.48 3.75 7.85", "Hf 1.46 1.72 8.19", "O -5.40 3.81 8.35", "Hf 1.93 5.69 8.44", "Hf 4.48 3.18 8.61", "O 0.02 5.09 8.57", "Hf -1.24 3.57 8.96", "O -2.32 1.55 9.37", "O -2.37 5.36 9.24", "O 0.51 2.62 9.77", "O -1.65 3.53 11.07", "C -1.16 3.07 12.19", "O -0.00 2.60 12.30", "C -2.14 3.07 13.35", "C -1.66 3.35 14.75", "C -2.52 4.05 15.61", "C -2.19 4.25 16.95", "C -0.98 3.76 17.46", "C -0.12 3.07 16.61", "C -0.46 2.85 15.27", "H -2.57 2.04 13.33", "H -2.96 3.76 13.09", "H -3.45 4.45 15.22", "H -2.87 4.80 17.60", "H -0.72 3.92 18.51", "H 0.82 2.67 16.99", "H 0.20 2.27 14.62", "O 0.99 -1.44 10.57", "C -0.06 -1.07 11.22", "O -1.06 -0.51 10.68", "C -0.07 -1.41 12.69", "C -1.18 -0.87 13.55", "C -2.52 -0.83 13.14", "C -3.50 -0.32 13.99", "C -3.17 0.14 15.27", "C -1.85 0.04 15.71", "C -0.87 -0.46 14.85", "H 0.91 -1.13 13.11", "H -0.07 -2.51 12.70", "H -2.81 -1.19 12.15", "H -4.54 -0.30 13.65", "H -3.94 0.55 15.92", "H -1.58 0.38 16.71", "H 0.17 -0.52 15.20", "H -2.35 1.52 10.35", "H 0.53 2.54 10.77"]}, "run_times": ["rev-vdW-DF2 relaxation of a molecule in VASP, with the learned potential PET-MAD-S choosing the steps, 2 runs (18 atoms): 328 to 359 s each on 32 vCPUs (AMD EPYC).", "single points of a molecule in VASP, in rev-vdW-DF2, optB88-vdW, BEEF-vdW (18 atoms): 261 s on 32 vCPUs (Intel Xeon).", "single points of a molecule in VASP, in r²SCAN+rVV10 (18 atoms): 386 s on 32 vCPUs (AMD EPYC).", "search over packings with the learned potential PET-MAD-S and D3, 6 runs (58 to 72 atoms): 478 to 867 s each on 32 vCPUs (AMD EPYC, Intel Xeon).", "rev-vdW-DF2 relaxation in VASP, with the learned potential PET-MAD-S choosing the steps, 6 runs (54 to 72 atoms): 253 to 490 s each on 32 vCPUs (AMD EPYC, Intel Xeon).", "rev-vdW-DF2 relaxation in VASP, with the learned potential PET-MAD-S choosing the steps, 3 runs (36 atoms): 585 to 818 s each on 16 vCPUs (AMD EPYC, Intel Xeon).", "single points in VASP, in rev-vdW-DF2, optB88-vdW, BEEF-vdW, 2 runs (54 to 72 atoms): 371 to 505 s each on 32 vCPUs (AMD EPYC).", "single points in VASP, in r²SCAN+rVV10, 3 runs (36 to 72 atoms): 844 to 1,399 s each on 32 vCPUs (AMD EPYC, Intel Xeon).", "single points in VASP, in rev-vdW-DF2, with spin, 2 runs (54 to 72 atoms): 376 to 388 s each on 32 vCPUs (AMD EPYC, Intel Xeon).", "single points in VASP, in rev-vdW-DF2, optB88-vdW, BEEF-vdW (36 atoms): 701 s on 16 vCPUs (AMD EPYC).", "search over packings with the learned potential PET-MAD-S and D3, 6 runs (47 to 54 atoms): 266 to 392 s each on 16 vCPUs (AMD EPYC)."]}